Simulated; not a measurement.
{"property": "local vibrational modes of a defect", "host": "zinc-blende GaAs", "formula": "GaAs", "defect": "Mg on a site of Ga paired with O on a site of As", "symbol": "Mg_Ga–O_As", "charge": "-2", "space_group_of_the_host": "F-43m", "series": ["Local modes of O on a site of As paired with another defect, in zinc-blende GaAs", "Local modes of Mg_Ga–O_As in zinc-blende GaAs, by charge", "Local modes of Mg_Ga–O_As(-2) across hosts"], "method": "Every value is calculated by DFT, and not measured, in the plane-wave PAW program VASP 6.6.1, and is in the meta-GGA r²SCAN unless it's under another method's name. The cell has 64 sites, on the lattice of r²SCAN in our DFT code, with a shifted 2×2×2 k-mesh, a cutoff of 500 eV and the PAW files As_GW, Ga_d_GW, Mg and O_GW_new. Its charge has a uniform background, and its forces no correction for that. Each run began with a rough one in PBEsol, from neutral atoms, whose mismatch in charge can set off a BRMIX warning there. The form and spin that it starts from were the lowest at this charge in HSE06, in a search of many sites, shapes and spins in our DFT code, on an earlier build, in which this charge is stable for some Fermi levels. That leaves out states whose carrier spreads into the host's bands. Such a search misses a lower form in about 4% of cases. r²SCAN relaxed that start, and moved each light atom (O#1 and Mg#2) by ±0.02 Å along three axes. The other force constants began as the perfect supercell's in r²SCAN, with guessed springs for new bonds. Those that a local mode needs were then calculated, by further moves along it, until at least 95% of it lay along calculated moves. That analysis is by our own code. To compare methods, r²SCAN, the screened hybrid HSE06 and the GGAs PBEsol and RPBE were each set to relax the defect in a cell of 64 sites with one k-point, and to move it there along the highest of those modes, up to three (only the highest of a degenerate set), allowing for a small change in their shape. All keep that one lattice. Each method's own would change its values. There is no dispersion term, spin–orbit coupling, temperature or zero-point expansion of the lattice.", "lab_check": "For modes of heavier atoms, r²SCAN passed a check against 45 measured lines in semiconductors, with none in an oxide. It found no mode for one. Its harmonic values of the rest were 2.0% off on average and 9% at worst, and its changes between defects in one host were 8% off, with the right sign in 269 of the 270 that were over 3%. HSE06 was about 2% off, and PBEsol and RPBE 3 to 4% too low. Over both H and heavier atoms, 45 isotope shifts were 4.6% off. Most of the measured lines were read in abstracts, reviews and tables, and no mode in a gap of the host's bands was among them.", "known_error": "No larger cell was tried in this host. In silicon, a cell of this size with this k-mesh mostly gave wavenumbers up to 3% lower than one of 216 sites, and another structure for H beside Pt or Ag. Harder PAW files at 950 eV changed 115 defects' modes by 0.5% on average and 7% at most. Moving every atom changed three defects' by at most 0.2%. A mode near a band's edge can count as local in one cell and not in another, and one can be missed if it's weakly localised, above all in a gap, or if it lies mostly on a displaced neighbour. Under 1,000 cm⁻¹ HSE06's values, which come from its forces, are now and then rough. ", "definitions": "A local mode here lies outside the perfect crystal's phonon bands (over 1% above their top, or in a gap and 2.5% clear of them), and has at least 30% of its kinetic energy on the light atoms and their neighbours. The defect's other atoms may have modes of their own, which are given apart, and only where they were calculated and lie over 2% above the bands. The point group is that of the atoms within about 3 Å of the defect, to 0.05 Å. Modes that it makes degenerate are given as one, at their mean, since the cell's shape and its k-points can split them, and can lower the point group too. Wavenumbers are harmonic unless they're called anharmonic, and are for each element's commonest isotope. Whether a mode shows in infrared absorption or Raman scattering isn't calculated. A light atom's force constants and own wavenumbers are with every other atom held, along its three principal axes, and aren't lines of a spectrum. Its quartiles are those of the wavenumbers among which its kinetic energy along that axis is shared once all atoms move. Inside the host's bands these are rough, since they rest mostly on the perfect crystal's force constants, and are no sharp lines. A small v is a vacancy.", "notes": ["In the search this charge was stable over less than 0.15 eV of Fermi levels in HSE06 and not stable in r²SCAN, so it may not occur in equilibrium."], "structure_in_r²SCAN": {"shape": "One O lies 0.96 Å from a 4-fold site of As, with 2 Ga at 1.92 Å and 1 Mg at 2.00 Å. One Mg lies 0.83 Å from a 4-fold site of Ga, with 1 O at 2.00 Å, 3 As at 2.70 to 2.74 Å and 3 Ga at 2.89 to 3.28 Å. Those two atoms are 2.00 Å apart.", "point_group": "Cs", "atoms_Å": {"O#1": "0.000 0.000 0.000", "Mg#2": "0.580 -1.819 0.581", "Ga#3": "-1.512 0.678 0.963", "Ga#4": "0.963 0.678 -1.511", "As#5": "2.400 -3.591 -0.327", "As#6": "-0.327 -3.591 2.401", "As#7": "2.404 -0.881 2.404", "Ga#8": "-1.442 -2.225 -1.441"}, "largest_force_left_eV/Å": 0.008}, "electrons_in_r²SCAN": {"net_spin_μB": 0, "least_gap_within_one_spin_at_the_k_point_eV": 0.97, "energies_of_other_net_spins_above_it_unrelaxed_with_64_sites_and_one_k_point_eV": {"2 μB": 1.17}}, "top_of_the_host's_phonon_bands_in_r²SCAN": "285 cm⁻¹, from the force constants of a perfect cell of 216 sites. Those lack the long-range field of the longest longitudinal optical waves, which may lie higher, or in a gap. Without that field a gap among the optical bands can also close, and a mode in it then isn't listed.", "local_modes": [{"r²SCAN_wavenumber_cm⁻¹": 532, "degeneracy": 1, "lies": "87% above the host's phonon bands", "shares_of_its_kinetic_energy": {"O#1": 0.9, "Ga#3": 0.04, "Ga#4": 0.04}, "moves_for_a_longest_of_1": {"O#1": "-0.71 0.00 0.71", "Ga#3": "0.08 -0.04 -0.06", "Ga#4": "0.06 0.04 -0.08"}, "changes_of_bonds_with_those_moves": {"O#1–Ga#4": 1.02, "O#1–Ga#3": -1.02}, "direction_of_O#1's_move": "0° from a ⟨110⟩ direction", "isotopes_in_r²SCAN": [{"change": "¹⁸O in place of ¹⁶O at O#1", "wavenumber_cm⁻¹": 505, "shift_cm⁻¹": -27.5}], "by_method_with_64_sites_and_one_k_point_cm⁻¹": {"r²SCAN": 524, "HSE06": 529, "PBEsol": 489, "RPBE": 481}, "methods'_range_as_%_of_their_mean": 9.5}, {"r²SCAN_wavenumber_cm⁻¹": 491, "degeneracy": 1, "lies": "72% above the host's phonon bands", "motion": "It's shared by O#1 and Mg#2.", "shares_of_its_kinetic_energy": {"O#1": 0.75, "Mg#2": 0.21}, "moves_for_a_longest_of_1": {"O#1": "-0.29 0.92 -0.28", "Mg#2": "0.13 -0.39 0.13", "Ga#3": "0.05 -0.04 -0.01", "Ga#4": "-0.01 -0.04 0.05"}, "changes_of_bonds_with_those_moves": {"O#1–Ga#4": -0.46, "O#1–Ga#3": -0.47, "O#1–Mg#2": 1.43, "Mg#2–As#5": -0.31, "Mg#2–As#6": -0.31, "Mg#2–Ga#8": 0.14, "Mg#2–Ga#3": 0.3, "Mg#2–Ga#4": 0.31}, "direction_of_O#1's_move": "24° from a ⟨100⟩ direction", "isotopes_in_r²SCAN": [{"change": "¹⁸O in place of ¹⁶O at O#1", "wavenumber_cm⁻¹": 470, "shift_cm⁻¹": -20.9}, {"change": "²⁶Mg in place of ²⁴Mg at Mg#2", "wavenumber_cm⁻¹": 487, "shift_cm⁻¹": -3.9}], "by_method_with_64_sites_and_one_k_point_cm⁻¹": {"r²SCAN": 487, "HSE06": 479, "PBEsol": 473, "RPBE": 485}, "methods'_range_as_%_of_their_mean": 2.9}, {"r²SCAN_wavenumber_cm⁻¹": 315, "degeneracy": 1, "lies": "11% above the host's phonon bands", "shares_of_its_kinetic_energy": {"Mg#2": 0.44, "Ga#3": 0.18, "Ga#4": 0.18, "O#1": 0.09}, "moves_for_a_longest_of_1": {"O#1": "0.34 -0.29 0.34", "Mg#2": "0.24 -0.94 0.24", "Ga#3": "-0.32 0.18 0.08", "Ga#4": "0.08 0.18 -0.32", "As#5": "-0.08 0.09 0.03", "As#6": "0.03 0.08 -0.08", "As#7": "-0.03 0.02 -0.03", "Ga#8": "-0.03 -0.04 -0.02"}, "changes_of_bonds_with_those_moves": {"O#1–Ga#4": 0.55, "O#1–Ga#3": 0.56, "O#1–Mg#2": 0.54, "Mg#2–As#5": -0.82, "Mg#2–As#6": -0.82, "Mg#2–Ga#8": 0.24, "Mg#2–Ga#3": 1.19, "Mg#2–Ga#4": 1.19}, "direction_of_Mg#2's_move": "20° from a ⟨100⟩ direction", "isotopes_in_r²SCAN": [{"change": "¹⁸O in place of ¹⁶O at O#1", "wavenumber_cm⁻¹": 314, "shift_cm⁻¹": -1.7}, {"change": "²⁶Mg in place of ²⁴Mg at Mg#2", "wavenumber_cm⁻¹": 310, "shift_cm⁻¹": -5.4}], "by_method_with_64_sites_and_one_k_point_cm⁻¹": {"r²SCAN": 314, "HSE06": 315, "PBEsol": 304, "RPBE": 307}, "methods'_range_as_%_of_their_mean": 3.7}], "light_atoms_in_r²SCAN": [{"atom": "O#1", "neighbours_Å": {"Ga#4": 1.916, "Ga#3": 1.916, "Mg#2": 1.996}, "principal_axes": [{"axis": "0.71 0.00 -0.71", "force_constant_eV/Å²": 15.2, "own_wavenumber_cm⁻¹": 508, "quartiles_cm⁻¹": [530, 530, 530]}, {"axis": "0.29 -0.91 0.29", "force_constant_eV/Å²": 11.4, "own_wavenumber_cm⁻¹": 440, "quartiles_cm⁻¹": [490, 490, 490]}, {"axis": "0.64 0.41 0.64", "force_constant_eV/Å²": 2.66, "own_wavenumber_cm⁻¹": 213, "quartiles_cm⁻¹": [190, 210, 220]}]}, {"atom": "Mg#2", "neighbours_Å": {"O#1": 1.996, "As#5": 2.697, "As#6": 2.697, "As#7": 2.745, "Ga#8": 2.888, "Ga#3": 3.28, "Ga#4": 3.28}, "principal_axes": [{"axis": "0.26 -0.93 0.27", "force_constant_eV/Å²": 9.42, "own_wavenumber_cm⁻¹": 327, "quartiles_cm⁻¹": [220, 320, 320]}, {"axis": "-0.71 0.00 0.71", "force_constant_eV/Å²": 4.5, "own_wavenumber_cm⁻¹": 226, "quartiles_cm⁻¹": [210, 240, 240]}, {"axis": "0.65 0.37 0.66", "force_constant_eV/Å²": 3.27, "own_wavenumber_cm⁻¹": 193, "quartiles_cm⁻¹": [140, 210, 220]}]}], "bonds_by_method_with_64_sites_and_one_k_point_Å": {"mean from O#1 to Ga#4 and Ga#3": {"r²SCAN": 1.919, "HSE06": 1.908, "PBEsol": 1.924, "RPBE": 1.941}, "Mg#2–O#1": {"r²SCAN": 2.003, "HSE06": 2.01, "PBEsol": 2.009, "RPBE": 2.008}}, "host_crystal": {"primitive_cell_Å": ["2.8340 -2.8341 0.0000", "-2.8340 0.0000 -2.8340", "2.8340 2.8341 0.0000"], "supercell_matrices": {"64 sites": [[2, 4, 2], [2, 0, 2], [2, 0, -2]]}}, "run_times": ["r²SCAN relaxation, force constants and local modes, in VASP, in the small cell, on a 2×2×2 k-mesh (64 atoms): 6,395 s on 32 vCPUs (AMD EPYC).", "r²SCAN relaxation and displacements, in VASP, in the small cell (64 atoms): 1,631 s on 16 vCPUs (AMD EPYC).", "HSE06 relaxation and displacements, in VASP, in the small cell (64 atoms): 2,298 s on 32 vCPUs (AMD EPYC).", "PBEsol relaxation and displacements, in VASP, in the small cell (64 atoms): 460 s on 16 vCPUs (Intel Xeon).", "RPBE relaxation and displacements, in VASP, in the small cell (64 atoms): 609 s on 16 vCPUs (Intel Xeon).", "r²SCAN single point at another spin, in VASP, in the small cell (64 atoms): 164 s on 32 vCPUs (Intel Xeon)."]}